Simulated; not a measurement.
{"what": "One Br atom of 25 eV hits a rearranged form of amorphous Si₃N₄ with F and NH, along the normal, as an ion from a plasma would", "aimed_at": "a point 0.1 Å from the highest Si atom", "series": "Other records change one of the energy, the projectile, the angle, the aim and the surface.", "method": "Born–Oppenheimer dynamics on r²SCAN forces from plane-wave PAW DFT in VASP, at a cutoff of 400 eV, with the PAW files Si_GW, N_GW_new, H_GW, F_GW_new and Br_GW, the Γ point, Gaussian smearing of 0.08 eV and no dipole correction. Our script moved the atoms by velocity Verlet, with a varying time step. The slab was relaxed in r²SCAN, to forces of 0.02 eV/Å, and starts at rest, with no thermal or zero-point motion. The Br arrives as a neutral atom with 25 eV far from the surface, and stands for an ion that has been neutralised on its way in. It starts spin-polarised, and the total spin is free to change. The atoms at the slab's back are on weak springs, with friction and a mass of at least 16 daltons, so that they take up the shock as a deep solid would. Atoms over 6.1 Å to the side of the first contact have a weaker friction, which takes up what would have spread sideways, unless the projectile has touched them or they're off their sites. Spin-polarised states are tried as atoms come loose. They're also tried every 70 steps while a bond is broken. From 165 fs on, up to 32 more trials come every four steps while a recoil of B, C, N, O, S, Se, Mo or W that has been torn from its bonds has no moment, or has come back with a high spin (when a lower one is tried), and up to 20 of them every ten steps while a bond is broken and there's no spin. A torn recoil counts as loose. If a trial's state is lower, and the atom or group that gains the moment is loose, that gets the difference back as motion, having been pulled back by too high a state. Otherwise the difference is lost. Whatever comes clear of the slab is taken out of the cell, and its energy is corrected for the rest of its way by calculating it and the slab apart. The run ends 60 fs after the last atom had 1 eV or was on its way out, or at a limit of time or steps. It goes on for up to 510 fs after the hardest collision while a halogen, or a projectile heavier than He, is driven in and most of the energy is potential, since it may then rebound. If a bond has changed, an atom other than H is over 2 Å from its place, or the slab has gained or lost an atom, it's then relaxed with its back held, which is a sudden quench.", "surface": "The slab was cut from a glass that learned NEP potentials quenched from the melt, and that r²SCAN+rVV10 relaxed to zero stress. Its lower part is held, and the cut bonds there are capped with H. The learned PET-MAD-S 1.6 annealed both the glass and the slab's top, and r²SCAN+rVV10 then chose among several forms. This is one patch of 1.2 nm² of one glass, whose sites differ from each other and from other patches'. Its top has tetrahedra that share an edge, which may be unusually reactive. All that, and any count in its name, describes the surface as it was first made. A further search with nothing added, on learned potentials and then in DFT, found a rearranged form, which is the start here. Its energy against the first, in eV a cell, is -0.44 in r²SCAN+rVV10, -0.82 in RPBE and -0.46 in rev-vdW-DF2. Back bonds broken: 2 Si–N. New ones: 2 Si–N. Pairs of tetrahedra that share an edge, which may be unusually reactive: 6, against 5 at first. A real surface needn't have this form. For this impact it was repeated sideways, to 2 times the area. The cell is Si₆₂N₈₂F₁₀H₃₆, over 233 Å², and 8.8 Å thick. Here only 54 atoms count as its back, and the rest are free.", "known_errors": "This is one trajectory, and no yield or mean. The first collision changes smoothly with the aim and the energy, but what leaves and what damage stays can change wholly with a shift of a few tenths of an Å, as a real surface's vibrations would bring. The surface is undamaged, where one under a plasma is soon disordered. The electrons stay in their ground state, so an ion's neutralisation energy and any heating of the electrons are left out. Along the part of its path that lies no more than 1 Å outside the slab, Lindhard and Scharff's formula puts the projectile's loss to them at 0.5 eV (2% of its energy), which is only a rough guide for so slow an atom, and ignores the slab's gap, which should lessen it. The usual cells' sizes and frictions were tested with the learned potential NEP89 and a ZBL repulsion, on 780 impacts of Ar at 25 to 75 eV on 13 surfaces, against cells of about 800 to 1,500 atoms, which for the amorphous ones were wider but no deeper. The projectile's fate was the same in 97%, and the energy that it kept differed by a mean 0.4% of the impact's. Where either cell lost an atom off its top, both lost as many in about 70%. The counts of broken bonds differed by 28% of their mean. This sort of impact hasn't been checked against measurements.", "depths": "Depths count down from the host's top, which is the highest atom of its own elements in the slab at rest, outside any loose molecule, and are negative above that. Bonds are judged by distance.", "first_atoms_near_the_line_of_flight_in_r²SCAN": [{"atom": "F", "depth_Å": -0.63, "off_the_line_by_Å": 0.69, "bonded_to": "1 Si", "its_shortest_bond_Å": 1.59, "Bader_charge_e": -0.84}, {"atom": "Si", "depth_Å": 0.82, "off_the_line_by_Å": 0.1, "bonded_to": "3 N and 1 F", "its_shortest_bond_Å": 1.59, "Bader_charge_e": 3.11}, {"atom": "N", "depth_Å": 0.68, "off_the_line_by_Å": 1.72, "bonded_to": "3 Si", "its_shortest_bond_Å": 1.72, "Bader_charge_e": -2.3}, {"atom": "N", "depth_Å": 1.51, "off_the_line_by_Å": 1.53, "bonded_to": "3 Si", "its_shortest_bond_Å": 1.74, "Bader_charge_e": -2.3}], "outcome_in_r²SCAN": "The Br stays, and once relaxed lies 0.9 Å above the host's top, bonded to 1 N (1.87 Å). Nothing leaves within 238 fs. Once relaxed, atoms of the slab that have moved by over 1 Å: 2 Si, 1 F and 2 H (the deepest began 2.1 Å beneath the host's top). The furthest move is 3.37 Å. Bonds between its remaining atoms that are broken: 3 Si–N and 1 Si–F. New ones: 2 Si–N and 1 Si–F (1.59 to 1.79 Å).", "the_trajectory_in_r²SCAN": {"fs": 238, "steps": 186, "the_projectile's_greatest_depth_Å": 0.13, "its_closest_approaches_Å": {"F": 1.65, "N": 1.71, "Si": 1.89}, "greatest_kinetic_energy_of_one_of_the_slab's_atoms_eV": {"Si": {"in_the_trajectory": 2.07, "from_a_head-on_collision_of_two_free_atoms": 19.24}, "N": {"in_the_trajectory": 1.29, "from_a_head-on_collision_of_two_free_atoms": 12.69}, "F": {"in_the_trajectory": 8.93, "from_a_head-on_collision_of_two_free_atoms": 15.52}, "H": {"in_the_trajectory": 0.66, "from_a_head-on_collision_of_two_free_atoms": 1.23}}, "where_the_energy_is_at_the_end_eV": {"the_motion_of_all_that_left": 0.0, "the_motion_of_all_that_stayed": 7.93, "potential_energy": 12.46, "taken_up_by_friction": 4.91, "lost_by_the_total's_error": -0.3}, "some_steps": {"columns": ["fs", "the projectile's depth, Å", "its kinetic energy, eV", "its nearest atom, Å", "the slab's kinetic energy, eV", "the potential energy, eV"], "rows": [[1.2, -3.96, 25.08, "F 3.40", 0.0, -0.07], [9.3, -3.33, 25.06, "F 2.78", 0.0, -0.07], [17.4, -2.7, 24.6, "F 2.18", 0.01, 0.41], [25.5, -2.09, 20.61, "F 1.71", 0.83, 3.6], [29.2, -1.84, 17.16, "F 1.65", 2.93, 4.96], [35.3, -1.48, 12.94, "F 1.83", 8.24, 3.85], [46.8, -0.89, 10.25, "Si 2.07", 8.93, 5.83], [62.8, -0.28, 3.47, "Si 1.95", 11.01, 10.56], [103.3, 0.13, 0.29, "N 1.73", 6.03, 18.16], [144.4, 0.01, 0.23, "N 1.84", 9.21, 13.95], [185.3, -0.38, 0.58, "N 1.89", 8.15, 13.39], [225.3, -0.82, 0.66, "N 1.89", 7.02, 13.2]]}}, "the_hardest_collision": {"about": "The step with the greatest force on the projectile, before anything had left. Its potential energy counts from the slab at rest and the projectile far away, and is a single point in each method on r²SCAN's structures.", "fs": 29.2, "depth_Å": -1.84, "nearest_atom": "F", "distance_Å": 1.65, "r²SCAN_force_eV_per_Å": 17.7, "the_projectile's_kinetic_energy_eV": 17.16, "potential_energy_eV": {"r²SCAN": 4.95, "r²SCAN+rVV10": 4.82, "PBEsol": 4.58, "RPBE": 5.38}, "the_methods'_spread": "0.80 eV, which is 3% of the impact's energy"}, "afterwards": {"about": "The slab was relaxed in r²SCAN to forces of 0.05 eV/Å, which can leave a few tenths of an eV of strain. The lasting energy is that of this slab over the untouched slab's and the free projectile's. The other methods' are single points on r²SCAN's structures.", "lasting_energy_eV (negative is downhill)": {"r²SCAN": 4.21, "r²SCAN+rVV10": 4.04, "PBEsol": 3.81, "RPBE": 4.51}, "methods_on_its_sign": "they agree", "starting_places_with_no_like_atom_within_1_Å": "2 Si, 1 F and 2 H", "net_moment_before_and_after_μB": [0.0, 1.0], "the_projectile's_place": "0.43 -0.82 0.88", "the_furthest_moves_of_over_1_Å": ["F from -0.57 0.39 0.63 to -3.84 0.05 -0.11", "Si from -0.09 -0.03 -0.82 to -0.79 1.00 -2.73", "H from -3.97 -2.93 -0.75 to -3.93 -3.80 0.29", "Si from -2.51 1.27 -2.09 to -3.24 0.70 -1.44", "H from -4.29 -0.76 -0.58 to -4.20 -1.86 -0.69"]}, "starting_structure": {"about": "36 atoms at and beneath the first contact, relaxed in r²SCAN. All places are in Cartesian Å, with x and y from the aim, and z from the host's top. The line of flight crosses x = y = 0 at z = -0.82.", "cell": [[-10.136, 10.854, 0.0], [-11.321, -10.854, 0.0], [0.0, 0.0, 22.8]], "r²SCAN_gap_on_these_k-points_eV": 4.48, "atoms": ["H -0.74 -4.56 0.65", "F -0.57 0.39 0.63", "F 4.21 -1.26 0.61", "N -0.95 -3.81 0.00", "F 0.01 3.48 -0.33", "H -4.29 -0.76 -0.58", "N 0.83 -1.51 -0.68", "F -3.28 1.60 -0.72", "H -3.97 -2.93 -0.75", "Si -0.09 -0.03 -0.82", "Si 4.26 -1.42 -0.97", "H -3.44 3.72 -0.99", "Si 0.14 -3.04 -1.05", "N -4.80 -1.24 -1.32", "Si -2.01 -3.96 -1.37", "N 3.33 -2.83 -1.45", "N 0.87 1.25 -1.51", "H 3.93 2.52 -1.72", "N 3.14 -0.34 -1.73", "Si 0.15 2.81 -1.78", "N -1.55 -0.13 -1.82", "Si 2.08 -1.66 -1.86", "N 1.16 -4.24 -1.93", "Si -2.51 1.27 -2.09", "N -1.12 -2.73 -2.20", "N -1.48 2.64 -2.41", "Si 2.34 0.97 -2.44", "N 3.35 2.30 -2.53", "N 1.06 3.92 -2.77", "Si -1.52 -1.33 -3.12", "N -3.85 0.73 -3.13", "N 1.21 -1.76 -3.31", "N -3.04 -1.89 -3.71", "N 1.73 0.82 -4.09", "N -0.88 -0.31 -4.52", "Si 0.84 -0.61 -4.52"]}, "run_times": ["r²SCAN relaxation in VASP, 2 runs (190 atoms): 3,212 to 3,741 s each on 32 vCPUs (AMD EPYC, Intel Xeon).", "single points of a free atom or molecule in VASP, in several spin states (r²SCAN) (1 atoms): 69 s on 16 vCPUs (AMD EPYC).", "a leg of a r²SCAN trajectory in VASP, 5 runs (191 atoms): 3,117 to 7,588 s each on 32 vCPUs (AMD EPYC, Intel Xeon).", "r²SCAN relaxation in VASP, after an impact, 2 runs (191 atoms): 1,854 to 10,791 s each on 32 vCPUs (AMD EPYC).", "single points in VASP (r²SCAN, r²SCAN+rVV10, PBEsol, RPBE), 3 runs (190 to 191 atoms): 456 to 1,217 s each on 32 vCPUs (AMD EPYC, Intel Xeon).", "single points of a free atom or molecule in VASP, in several spin states (r²SCAN, r²SCAN+rVV10, PBEsol, RPBE) (1 atoms): 70 s on 16 vCPUs (AMD EPYC).", "r²SCAN single point in VASP, with Bader's charges by critic2 (190 atoms): 361 s on 32 vCPUs (AMD EPYC)."]}